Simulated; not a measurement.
{"subject": "Diffusion of Ni along the (10-12)[1-210] symmetric tilt boundary of Ru (hcp)", "series": ["Solutes and the host's own atoms diffusing along the (10-12)[1-210] symmetric tilt boundary of Ru (hcp), in which the moving element changes", "Diffusion of Ni along grain boundaries of Ru (hcp), in which the boundary changes", "Diffusion of Ni along the (10-12)[1-210] symmetric tilt boundary of metals, in which the host changes"], "method": "Plane-wave PAW r²SCAN, at a cutoff of 480 eV, with no spin–orbit coupling, zero-point energy, tunnelling or entropy. The periodic cell has 128 sites and one defect, 8.3 Å from its images. Its size is fixed, as are the atoms at its second boundary, 12.7 Å away. The perfect crystal's cell has 96 sites, and meshes that are about as dense. A learned potential proposed the defect's forms and the hops between them, some of several atoms at once, within about 4.5 Å of the boundary. An optimiser of ours then relaxed on r²SCAN's forces the forms that might be lowest, and the forms and saddles of the lowest routes, aiming at 0.03 eV/Å, on 6 k-points and with a Gaussian smearing of 0.25 eV. It passed by those of the host's hops that the potential, corrected by the case's DFT results, put about 0.3 eV or more under their route's top. Hops in which atoms pass from site to site in a ring round the cell were left out. Each relaxed hop was traced from end to end, in steps that move no atom by more than about 1 Å, so a short one may have no points but its ends and its top. No frequencies were calculated. Each energy is a single point on 36 k-points, with a search for lower electronic states, extrapolated from a smearing of 0.15 eV. There the program solves a few k-points and interpolates to the rest, and the search's trials take a coarser mesh. The other methods are such single points on r²SCAN's deciding structures, on 36 k-points, scaled to their own volume of Ru: PBEsol (360 eV, lengths × 0.9954) and RPBE (360 eV, lengths × 1.0116). Lengths, charges and moments are r²SCAN's. A route is a chain of hops that carries Ni on without end, at least partly along the named direction, and its migration barrier is its highest point over that defect's lowest form. A guest and its vacancy or extra atom travel together, within about half the cell's width, so routes on which they part are left out. Each activation energy counts from the lowest state in its own cell, so where the boundary binds the mover it can have a higher one than the crystal and still carry more. An activation energy adds the cost of forming that defect from the lowest state of Ni in the same cell, with the host's atoms taken from or given to the perfect crystal.", "known_errors": "In random cases without a gap, a second search, twice as hard and on another potential, changed the easiest direction's value by 0.03 eV on average (2% of the mean value), and by over 0.1 eV in 4 of 32, and the other direction's by 0.02 eV on average (1% of the mean value), and by over 0.1 eV in 3 of 32. In tests, mostly of metals' grain boundaries, a new search in a cell of about twice the area changed the easiest direction's value by 0.15 eV on average (8% of the mean value), and by over 0.1 eV in 7 of 12, and the other direction's by 0.13 eV on average (6% of the mean value), and by over 0.1 eV in 3 of 11. One ordered boundary or interface at 0 K isn't a real one, which is more disordered and has many routes.", "lab_check": "This sort missed its lab check, of activation energies in metals. Differences between guests in one metal were off by 0.41 eV, or 148% of their measured size. Differences between metals' self-diffusion were off by 0.50 eV, or 54% of their measured size. Most guests' measurements are of the triple product, which includes segregation, and were compared with the route's top over the guest in the perfect crystal. The median of three of our higher-energy boundaries stood for a polycrystal. Each was taken in its easiest direction, though a real polycrystal needs the harder ones too.", "clean_boundary": {"method": "r²SCAN", "crystal": "hcp", "disorientation_deg": 84.59, "energy_J_m2": 0.97, "excess_volume_A": 0.09, "work_of_separation_J_m2": 5.69, "roomiest_hole_radius_A": 1.89, "roomiest_hole_radius_in_the_bulk_A": 1.89, "repeat_in_coincidence_cells": 1, "found_by": "A search of 2,447 trials on interatomic potentials, ranked by the learned PET-MAD, varied the grains' slide, the boundary's number of atoms and its repeat, at the crystal's composition. r²SCAN relaxed the lowest candidates, and this is the lowest of those that ended soundly, or the simplest that ties with it."}, "doubts": ["Some of these results are doubtful; see the notes after them."], "in_the_perfect_crystal": [{"defect": "Ni on a site", "searched": {"PET-MAD": {"starts": 5, "forms": 1}, "r²SCAN": {"forms": 1}}, "forms": [{"form": "A", "Ni": {"neighbours_A": {"Ru": [2.63, 2.63, 2.63, 2.63, 2.63, 2.63, 2.69, 2.69, 2.69, 2.69, 2.7, 2.7]}, "next_atom_beyond_those_A": 3.78, "Voronoi_volume_A3": 13.3, "from_the_nearest_Ru_site_A": 0.0, "Bader_charge_e": 0.01, "moment_muB": -0.0}, "over_the_lowest_form_eV": {"r²SCAN": 0.0}}], "lowest_form_over_the_lowest_state_of_Ni_here_eV": {"r²SCAN": 0.0, "PBEsol": 0.0, "RPBE": 0.0}}, {"defect": "Ni in place of Ru, with one Ru vacancy", "searched": {"PET-MAD": {"starts": 40, "forms": 11, "paths": 31}, "r²SCAN": {"forms": 9, "paths": 3, "further_tops_looked_at": 2}}, "forms": [{"form": "A", "Ni": {"neighbours_A": {"Ru": [2.62, 2.62, 2.62, 2.63, 2.63, 2.66, 2.66, 2.68, 2.68, 2.69, 2.69]}, "next_atom_beyond_those_A": 3.76, "Voronoi_volume_A3": 14.2, "from_the_nearest_Ru_site_A": 0.01, "Bader_charge_e": 0.01, "moment_muB": 0.0}, "emptiest_Ru_site_before_it_was_emptied": {"neighbours_A": {"Ru": [2.64, 2.64, 2.64, 2.64, 2.64, 2.64, 2.7, 2.7, 2.7, 2.7, 2.7, 2.7]}, "next_atom_beyond_those_A": 3.78, "Voronoi_volume_A3": 13.5}, "nearest_atom_to_that_site_now_A": 2.59, "Ni_to_that_A": 2.65, "over_the_lowest_form_eV": {"r²SCAN": 0.0}}, {"form": "B", "Ni": {"neighbours_A": {"Ru": [2.62, 2.62, 2.62, 2.62, 2.63, 2.63, 2.68, 2.68, 2.69, 2.69, 2.72]}, "next_atom_beyond_those_A": 3.77, "Voronoi_volume_A3": 14.2, "from_the_nearest_Ru_site_A": 0.01, "Bader_charge_e": -0.0, "moment_muB": 0.0}, "emptiest_Ru_site_before_it_was_emptied": {"neighbours_A": {"Ru": [2.64, 2.64, 2.64, 2.64, 2.64, 2.64, 2.7, 2.7, 2.7, 2.7, 2.7, 2.7]}, "next_atom_beyond_those_A": 3.78, "Voronoi_volume_A3": 13.5}, "nearest_atom_to_that_site_now_A": 2.61, "Ni_to_that_A": 2.72, "over_the_lowest_form_eV": {"r²SCAN": 0.0}}, {"form": "C", "Ni": {"neighbours_A": {"Ru": [2.63, 2.63, 2.63, 2.63, 2.63, 2.63, 2.69, 2.69, 2.69, 2.69, 2.7, 2.7]}, "next_atom_beyond_those_A": 3.78, "Voronoi_volume_A3": 13.3, "from_the_nearest_Ru_site_A": 0.0, "Bader_charge_e": 0.02, "moment_muB": 0.0}, "emptiest_Ru_site_before_it_was_emptied": {"neighbours_A": {"Ru": [2.64, 2.64, 2.64, 2.64, 2.64, 2.64, 2.7, 2.7, 2.7, 2.7, 2.7, 2.7]}, "next_atom_beyond_those_A": 3.78, "Voronoi_volume_A3": 13.5}, "nearest_atom_to_that_site_now_A": 2.61, "Ni_to_that_A": 4.69, "over_the_lowest_form_eV": {"r²SCAN": 0.07}}], "lowest_form_over_the_lowest_state_of_Ni_here_eV": {"r²SCAN": 2.73, "PBEsol": 2.95, "RPBE": 2.56}, "main_hops": [{"hop": 1, "between_forms": ["B", "B"], "atoms_that_move_A": [["Ni", 2.73]], "Ni_at_the_top": {"neighbours_A": {"Ru": [2.33, 2.41, 2.41, 2.53, 2.8, 2.8, 2.8, 2.8]}, "next_atom_beyond_those_A": 3.47, "Voronoi_volume_A3": 16.4, "Bader_charge_e": 0.1, "moment_muB": -0.0}, "top_over_its_two_ends_eV": {"r²SCAN": [1.58, 1.58]}, "top_over_the_lowest_form_eV": {"r²SCAN": 1.58}}, {"hop": 2, "between_forms": ["B", "B"], "atoms_that_move_A": [["Ru", 2.66]], "Ru_at_the_top": {"neighbours_A": {"Ni": [2.38], "Ru": [2.45, 2.45, 2.56, 2.76, 2.76, 2.76, 2.77]}, "next_atom_beyond_those_A": 3.42, "Voronoi_volume_A3": 16.6, "Bader_charge_e": 0.07, "moment_muB": 0.35}, "top_over_its_two_ends_eV": {"r²SCAN": [2.06, 2.06]}, "top_over_the_lowest_form_eV": {"r²SCAN": 2.06}}, {"hop": 3, "between_forms": ["A", "B"], "atoms_that_move_A": [["Ru", 2.56]], "Ru_at_the_top": {"neighbours_A": {"Ru": [2.42, 2.46, 2.49], "Ni": [2.44]}, "next_atom_beyond_those_A": 2.86, "Voronoi_volume_A3": 17.2, "Bader_charge_e": 0.09, "moment_muB": 0.92}, "top_over_its_two_ends_eV": {"r²SCAN": [2.08, 2.08]}, "top_over_the_lowest_form_eV": {"r²SCAN": 2.08}}], "lowest_route_in_any_direction": {"hops_in_a_repeat": 5, "repeat_A": 2.7, "highest_hop": 3, "migration_barrier_eV": {"r²SCAN": 2.08, "PBEsol": 2.16, "RPBE": 1.96}}}, {"defect": "Ni as an interstitial, or on a site beside an interstitial Ru atom", "not_calculated": "The learned potential put this defect's forms, and any routes that it found, over 1 eV above another's."}], "at_the_boundary": [{"defect": "Ni on a site", "searched": {"PET-MAD": {"starts": 22, "forms": 6}, "r²SCAN": {"forms": 1}}, "forms": [{"form": "A", "Ni": {"height_A": 0.0, "neighbours_A": {"Ru": [2.51, 2.51, 2.51, 2.51, 2.58, 2.59, 2.59, 2.59, 2.59, 2.71, 2.71]}, "next_atom_beyond_those_A": 3.52, "Voronoi_volume_A3": 12.5, "from_the_nearest_Ru_site_A": 0.05, "Bader_charge_e": -0.02, "moment_muB": 0.0}, "over_the_lowest_form_eV": {"r²SCAN": 0.0}}], "lowest_form_over_the_lowest_state_of_Ni_here_eV": {"r²SCAN": 0.0, "PBEsol": 0.0, "RPBE": 0.0}}, {"defect": "Ni in place of Ru, with one Ru vacancy", "searched": {"PET-MAD": {"starts": 122, "forms": 105, "paths": 337}, "r²SCAN": {"forms": 15, "paths": 12, "further_tops_looked_at": 12}}, "forms": [{"form": "A", "Ni": {"height_A": 0.0, "neighbours_A": {"Ru": [2.47, 2.47, 2.49, 2.49, 2.56, 2.56, 2.57, 2.58, 2.58, 2.7]}, "next_atom_beyond_those_A": 3.48, "Voronoi_volume_A3": 12.7, "from_the_nearest_Ru_site_A": 0.07, "Bader_charge_e": -0.04, "moment_muB": 0.0}, "emptiest_Ru_site_before_it_was_emptied": {"height_A": 0.0, "neighbours_A": {"Ru": [2.53, 2.53, 2.53, 2.53, 2.59, 2.64, 2.64, 2.64, 2.64, 2.7, 2.7]}, "next_atom_beyond_those_A": 3.55, "Voronoi_volume_A3": 12.9}, "nearest_atom_to_that_site_now_A": 2.39, "Ni_to_that_A": 2.75, "over_the_lowest_form_eV": {"r²SCAN": 0.0}}, {"form": "B", "Ni": {"height_A": 0.08, "neighbours_A": {"Ru": [2.46, 2.49, 2.55, 2.56, 2.57, 2.59, 2.6, 2.61, 2.66, 2.77]}, "next_atom_beyond_those_A": 3.45, "Voronoi_volume_A3": 13.9, "from_the_nearest_Ru_site_A": 0.09, "Bader_charge_e": -0.01, "moment_muB": 0.0}, "emptiest_Ru_site_before_it_was_emptied": {"height_A": 1.95, "neighbours_A": {"Ru": [2.53, 2.53, 2.59, 2.6, 2.6, 2.67, 2.67, 2.7, 2.7, 2.81, 2.93, 2.93]}, "next_atom_beyond_those_A": 3.66, "Voronoi_volume_A3": 13.6}, "nearest_atom_to_that_site_now_A": 2.35, "Ni_to_that_A": 2.46, "over_the_lowest_form_eV": {"r²SCAN": 0.85}}, {"form": "C", "Ni": {"height_A": 0.02, "neighbours_A": {"Ru": [2.5, 2.5, 2.52, 2.52, 2.54, 2.56, 2.56, 2.6, 2.6, 2.72, 2.73]}, "next_atom_beyond_those_A": 3.49, "Voronoi_volume_A3": 12.4, "from_the_nearest_Ru_site_A": 0.05, "Bader_charge_e": -0.01, "moment_muB": 0.0}, "emptiest_Ru_site_before_it_was_emptied": {"height_A": 2.92, "neighbours_A": {"Ru": [2.6, 2.6, 2.63, 2.63, 2.63, 2.65, 2.65, 2.7, 2.7, 2.74, 2.74, 2.94]}, "next_atom_beyond_those_A": 3.77, "Voronoi_volume_A3": 13.6}, "nearest_atom_to_that_site_now_A": 2.45, "Ni_to_that_A": 4.12, "over_the_lowest_form_eV": {"r²SCAN": 1.0}}, {"form": "D", "Ni": {"height_A": 1.28, "neighbours_A": {"Ru": [2.49, 2.59, 2.6, 2.62, 2.63, 2.66, 2.67, 2.73, 2.79, 2.8, 2.81]}, "next_atom_beyond_those_A": 3.56, "Voronoi_volume_A3": 14.4, "from_the_nearest_Ru_site_A": 0.41, "Bader_charge_e": 0.01, "moment_muB": -0.0}, "emptiest_Ru_site_before_it_was_emptied": {"height_A": 2.92, "neighbours_A": {"Ru": [2.6, 2.6, 2.63, 2.63, 2.63, 2.65, 2.65, 2.7, 2.7, 2.74, 2.74, 2.94]}, "next_atom_beyond_those_A": 3.77, "Voronoi_volume_A3": 13.6}, "nearest_atom_to_that_site_now_A": 2.25, "Ni_to_that_A": 2.42, "over_the_lowest_form_eV": {"r²SCAN": 1.1}}, {"form": "E", "Ni": {"height_A": 1.3, "neighbours_A": {"Ru": [2.55, 2.55, 2.57, 2.59, 2.59, 2.66, 2.68, 2.71, 2.71, 2.73, 2.97]}, "next_atom_beyond_those_A": 3.5, "Voronoi_volume_A3": 14.0, "from_the_nearest_Ru_site_A": 0.11, "Bader_charge_e": -0.01, "moment_muB": -0.0}, "emptiest_Ru_site_before_it_was_emptied": {"height_A": 1.31, "neighbours_A": {"Ru": [2.62, 2.64, 2.64, 2.65, 2.65, 2.67, 2.67, 2.7, 2.7, 2.71, 2.71, 2.81]}, "next_atom_beyond_those_A": 3.66, "Voronoi_volume_A3": 13.6}, "nearest_atom_to_that_site_now_A": 2.46, "Ni_to_that_A": 2.74, "over_the_lowest_form_eV": {"r²SCAN": 1.24}}, {"form": "F", "Ni": {"height_A": 2.95, "neighbours_A": {"Ru": [2.55, 2.57, 2.58, 2.59, 2.6, 2.61, 2.68, 2.69, 2.72, 2.73, 3.07]}, "next_atom_beyond_those_A": 3.76, "Voronoi_volume_A3": 14.5, "from_the_nearest_Ru_site_A": 0.05, "Bader_charge_e": 0.01, "moment_muB": 0.0}, "emptiest_Ru_site_before_it_was_emptied": {"height_A": 1.31, "neighbours_A": {"Ru": [2.62, 2.64, 2.64, 2.65, 2.65, 2.67, 2.67, 2.7, 2.7, 2.71, 2.71, 2.81]}, "next_atom_beyond_those_A": 3.66, "Voronoi_volume_A3": 13.6}, "nearest_atom_to_that_site_now_A": 2.49, "Ni_to_that_A": 2.64, "over_the_lowest_form_eV": {"r²SCAN": 1.39}}], "lowest_form_over_the_lowest_state_of_Ni_here_eV": {"r²SCAN": 1.4, "PBEsol": 1.52, "RPBE": 1.34}, "main_hops": [{"hop": 1, "between_forms": ["A", "A"], "atoms_that_move_A": [["Ni", 2.79]], "Ni_at_the_top": {"height_A": 0.0, "neighbours_A": {"Ru": [2.22, 2.22, 2.39, 2.39, 2.73, 2.74]}, "next_atom_beyond_those_A": 3.31, "Voronoi_volume_A3": 15.3, "Bader_charge_e": 0.04, "moment_muB": -0.0}, "top_over_its_two_ends_eV": {"r²SCAN": [2.28, 2.28]}, "top_over_the_lowest_form_eV": {"r²SCAN": 2.28}}, {"hop": 2, "between_forms": ["D", "F"], "atoms_that_move_A": [["Ni", 2.43]], "Ni_at_the_top": {"height_A": 2.19, "neighbours_A": {"Ru": [2.35, 2.37, 2.46, 2.47, 2.68, 2.83, 2.95]}, "next_atom_beyond_those_A": 3.09, "Voronoi_volume_A3": 16.1, "Bader_charge_e": 0.09, "moment_muB": 0.0}, "top_over_its_two_ends_eV": {"r²SCAN": [1.28, 0.99]}, "top_over_the_lowest_form_eV": {"r²SCAN": 2.38}}, {"hop": 3, "between_forms": ["B", "C"], "atoms_that_move_A": [["Ru", 2.38]], "Ru_at_the_top": {"height_A": 2.16, "neighbours_A": {"Ru": [2.4, 2.45, 2.58, 2.61, 2.63]}, "next_atom_beyond_those_A": 2.93, "Voronoi_volume_A3": 16.9, "Bader_charge_e": 0.05, "moment_muB": -0.0}, "top_over_its_two_ends_eV": {"r²SCAN": [1.73, 1.59]}, "top_over_the_lowest_form_eV": {"r²SCAN": 2.58}}, {"hop": 4, "between_forms": ["D", "E"], "atoms_that_move_A": [["Ru", 2.3]], "Ru_at_the_top": {"height_A": 2.14, "neighbours_A": {"Ni": [2.4], "Ru": [2.46, 2.47, 2.55, 2.65, 2.88, 2.93]}, "next_atom_beyond_those_A": 3.17, "Voronoi_volume_A3": 16.5, "Bader_charge_e": 0.04, "moment_muB": 0.67}, "top_over_its_two_ends_eV": {"r²SCAN": [1.58, 1.44]}, "top_over_the_lowest_form_eV": {"r²SCAN": 2.68}}], "lowest_route_along_[1-210]": {"hops_in_a_repeat": 5, "repeat_A": {"[1-210]": 2.7, "[10-1-1]": 0.0}, "highest_hop": 3, "migration_barrier_eV": {"r²SCAN": 2.58, "PBEsol": 2.7, "RPBE": 2.35}}, "lowest_route_along_[10-1-1]": {"hops_in_a_repeat": 14, "repeat_A": {"[1-210]": 0.0, "[10-1-1]": 6.33}, "highest_hop": 4, "migration_barrier_eV": {"r²SCAN": 2.68, "PBEsol": 2.78, "RPBE": 2.44}}}, {"defect": "Ni as an interstitial, or on a site beside an interstitial Ru atom", "searched": {"PET-MAD": {"starts": 136, "forms": 40, "paths": 824}, "r²SCAN": {"forms": 12, "paths": 10, "further_tops_looked_at": 11}}, "forms": [{"form": "A", "Ni": {"height_A": 0.91, "neighbours_A": {"Ru": [2.18, 2.18, 2.22, 2.3, 2.53, 2.54]}, "next_atom_beyond_those_A": 2.97, "Voronoi_volume_A3": 12.1, "from_the_nearest_Ru_site_A": 1.63, "Bader_charge_e": -0.03, "moment_muB": 0.0}, "over_the_lowest_form_eV": {"r²SCAN": 0.0}}, {"form": "B", "Ni": {"height_A": 1.54, "neighbours_A": {"Ru": [2.39, 2.49, 2.52, 2.52, 2.55, 2.56, 2.59, 2.69, 2.69, 2.78, 2.98]}, "next_atom_beyond_those_A": 3.25, "Voronoi_volume_A3": 12.9, "from_the_nearest_Ru_site_A": 0.84, "Bader_charge_e": -0.01, "moment_muB": 0.0}, "Ru_atom_farthest_off_a_site": {"height_A": 3.73, "neighbours_A": {"Ru": [2.26, 2.28, 2.33, 2.47, 2.62, 2.71, 2.72, 2.75]}, "next_atom_beyond_those_A": 2.85, "Voronoi_volume_A3": 12.9, "from_the_nearest_Ru_site_A": 1.34}, "Ni_to_that_A": 4.33, "host_atoms_well_off_their_sites": 3, "over_the_lowest_form_eV": {"r²SCAN": 1.07}}, {"form": "C", "Ni": {"height_A": 1.38, "neighbours_A": {"Ru": [2.62, 2.64, 2.65, 2.65, 2.65, 2.68, 2.68, 2.69, 2.72, 2.75, 2.79, 2.85]}, "next_atom_beyond_those_A": 3.52, "Voronoi_volume_A3": 14.0, "from_the_nearest_Ru_site_A": 0.08, "Bader_charge_e": 0.04, "moment_muB": 0.0}, "Ru_atom_farthest_off_a_site": {"height_A": 0.63, "neighbours_A": {"Ru": [2.25, 2.27, 2.31, 2.47, 2.71, 2.76, 2.76, 2.77]}, "next_atom_beyond_those_A": 2.96, "Voronoi_volume_A3": 13.1, "from_the_nearest_Ru_site_A": 1.49}, "Ni_to_that_A": 3.52, "host_atoms_well_off_their_sites": 2, "over_the_lowest_form_eV": {"r²SCAN": 1.13}}, {"form": "D", "Ni": {"height_A": 1.15, "neighbours_A": {"Ru": [2.57, 2.57, 2.6, 2.61, 2.61, 2.68, 2.68, 2.73, 2.73, 2.83, 2.84, 2.85, 3.1]}, "next_atom_beyond_those_A": 3.55, "Voronoi_volume_A3": 13.7, "from_the_nearest_Ru_site_A": 0.32, "Bader_charge_e": 0.04, "moment_muB": 0.0}, "Ru_atom_farthest_off_a_site": {"height_A": 3.76, "neighbours_A": {"Ru": [2.26, 2.26, 2.33, 2.47, 2.64, 2.64, 2.73, 2.73]}, "next_atom_beyond_those_A": 2.85, "Voronoi_volume_A3": 12.7, "from_the_nearest_Ru_site_A": 1.39}, "Ni_to_that_A": 2.85, "host_atoms_well_off_their_sites": 3, "over_the_lowest_form_eV": {"r²SCAN": 1.37}}], "lowest_form_over_the_lowest_state_of_Ni_here_eV": {"r²SCAN": 3.16, "PBEsol": 3.4, "RPBE": 3.03}, "main_hops": [{"hop": 1, "between_forms": ["A", "A"], "atoms_that_move_A": [["Ni", 2.72]], "Ni_at_the_top": {"height_A": 1.15, "neighbours_A": {"Ru": [2.05, 2.2, 2.38, 2.39, 2.51, 2.51]}, "next_atom_beyond_those_A": 2.71, "Voronoi_volume_A3": 11.8, "Bader_charge_e": -0.07, "moment_muB": 0.0}, "top_over_its_two_ends_eV": {"r²SCAN": [0.75, 0.75]}, "top_over_the_lowest_form_eV": {"r²SCAN": 0.75}}, {"hop": 2, "between_forms": ["A", "B"], "atoms_that_move_A": [["Ru", 1.37], ["Ru", 1.29], ["Ru", 1.12], ["Ni", 1.09]], "Ni_at_the_top": {"height_A": 1.43, "neighbours_A": {"Ru": [2.26, 2.41, 2.46, 2.46, 2.53, 2.53, 2.67, 2.7, 2.73, 2.75]}, "next_atom_beyond_those_A": 3.17, "Voronoi_volume_A3": 12.4, "Bader_charge_e": -0.03, "moment_muB": 0.0}, "top_over_its_two_ends_eV": {"r²SCAN": [1.36, 0.29]}, "top_over_the_lowest_form_eV": {"r²SCAN": 1.36}}, {"hop": 3, "between_forms": ["one that isn't listed", "D"], "atoms_that_move_A": [["Ru", 1.32], ["Ru", 0.97]], "Ru_at_the_top": {"height_A": 3.2, "neighbours_A": {"Ru": [2.28, 2.34, 2.5, 2.58, 2.63, 2.66, 2.74]}, "next_atom_beyond_those_A": 2.98, "Voronoi_volume_A3": 14.2, "Bader_charge_e": -0.0, "moment_muB": 0.0}, "top_over_the_lowest_form_eV": {"r²SCAN": 2.39}}, {"hop": 4, "between_forms": ["D", "C"], "atoms_that_move_A": [["Ru", 1.83], ["Ru", 1.83], ["Ru", 1.35], ["Ru", 1.23], ["Ru", 1.1]], "Ru_at_the_top": {"height_A": 1.92, "neighbours_A": {"Ru": [2.24, 2.25, 2.42, 2.44, 2.53, 2.71], "Ni": [2.72]}, "next_atom_beyond_those_A": 2.88, "Voronoi_volume_A3": 13.0, "Bader_charge_e": -0.01, "moment_muB": -0.0}, "top_over_its_two_ends_eV": {"r²SCAN": [1.04, 1.29]}, "top_over_the_lowest_form_eV": {"r²SCAN": 2.41}}], "lowest_route_along_[1-210]": {"hops_in_a_repeat": 1, "repeat_A": {"[1-210]": 2.7, "[10-1-1]": 0.0}, "highest_hop": 1, "migration_barrier_eV": {"r²SCAN": 0.75, "PBEsol": 0.75, "RPBE": 0.7}}, "lowest_route_along_[10-1-1]": {"hops_in_a_repeat": 11, "repeat_A": {"[1-210]": 0.0, "[10-1-1]": 6.33}, "highest_hop": 4, "migration_barrier_eV": {"r²SCAN": 2.41, "PBEsol": 2.55, "RPBE": 2.13}}}], "result": {"in the perfect crystal": {"carried_in_r²SCAN_by": "Ni in place of Ru, with one Ru vacancy", "activation_energy_eV": {"r²SCAN": 4.82, "PBEsol": 5.11, "RPBE": 4.52}}, "along [1-210]": {"carried_in_r²SCAN_by": "Ni as an interstitial, or on a site beside an interstitial Ru atom", "activation_energy_eV": {"r²SCAN": 3.91, "PBEsol": 4.15, "RPBE": 3.69}}, "along [10-1-1]": {"carried_in_r²SCAN_by": "Ni in place of Ru, with one Ru vacancy", "activation_energy_eV": {"r²SCAN": 4.07, "PBEsol": 4.3, "RPBE": 3.78}}, "segregation_energy_eV_negative_if_bound": {"r²SCAN": -0.56, "PBEsol": -0.58, "RPBE": -0.48}, "easiest_top_over_the_lowest_state_in_the_perfect_crystal_eV": {"r²SCAN": 3.36, "PBEsol": 3.56, "RPBE": 3.21}, "easiest_direction_less_the_perfect_crystal_eV": {"r²SCAN": -0.9, "PBEsol": -0.96, "RPBE": -0.83}, "agreement": "The methods agree on the sign. In r²SCAN, PBEsol and RPBE the activation energy is lower along the boundary. They span 0.13 eV, or 14% of the largest.", "with_the_segregation_energy_counted": {"about": "That difference plus the segregation energy is the change in the activation energy of the flux of Ni, while it's dilute and in equilibrium with the perfect crystal. A strongly bound one soon fills its sites, and then gains less.", "easiest_direction_less_the_perfect_crystal_eV": {"r²SCAN": -1.46, "PBEsol": -1.55, "RPBE": -1.31}, "agreement": "The methods agree on the sign. In r²SCAN, PBEsol and RPBE that flux has a lower activation energy along the boundary. They span 0.24 eV, or 15% of the largest."}, "log10_rates": {"about": "The common logarithm of (kT/h) exp(−E/kT), per second, with that activation energy as E. The prefactor is assumed, and entropies and correlation are left out, so it may be off by a few powers of ten.", "at_100_C": {"easiest direction": {"r²SCAN": -39.9, "PBEsol": -43.2, "RPBE": -36.9, "spread": 6.3}, "perfect crystal": {"r²SCAN": -52.2, "PBEsol": -56.1, "RPBE": -48.2, "spread": 7.9}}, "at_400_C": {"easiest direction": {"r²SCAN": -16.1, "PBEsol": -17.9, "RPBE": -14.5, "spread": 3.4}, "perfect crystal": {"r²SCAN": -22.9, "PBEsol": -25.1, "RPBE": -20.7, "spread": 4.4}}}}, "structures": {"of": "Ni as an interstitial, or on a site beside an interstitial Ru atom, at the boundary, relaxed in r²SCAN", "cell_A": [[5.4082, 6.3328, 0.0], [-5.4082, 6.3328, 0.0], [0.0, 0.0, 25.3881]], "boundary_at_z_A": 12.69, "symbols": "Ru Ru Ru Ru Ru Ru Ru Ru Ru Ru Ru Ru Ru Ru Ru Ru Ru Ru Ru Ru Ru Ru Ru Ru Ru Ru Ru Ru Ru Ru Ru Ru Ru Ru Ru Ru Ru Ru Ru Ru Ru Ru Ru Ru Ru Ru Ru Ru Ru Ru Ru Ru Ru Ru Ru Ru Ru Ru Ru Ru Ru Ru Ru Ru Ru Ru Ru Ru Ru Ru Ru Ru Ru Ru Ru Ru Ru Ru Ru Ru Ru Ru Ru Ru Ru Ru Ru Ru Ru Ru Ru Ru Ru Ru Ru Ru Ru Ru Ru Ru Ru Ru Ru Ru Ru Ru Ru Ru Ru Ru Ru Ru Ru Ru Ru Ru Ru Ru Ru Ru Ru Ru Ru Ru Ru Ru Ru Ru Ni", "lowest_form_A": [[-2.7, 10.18, 0.0], [-2.7, 7.59, 0.0], [-1.35, 12.03, 1.31], [-1.35, 9.3, 1.95], [-1.35, 9.3, 23.44], [-1.35, 12.03, 24.08], [0.0, 3.85, 0.0], [0.0, 1.26, 0.0], [1.35, 5.7, 1.31], [1.35, 2.97, 1.95], [1.35, 2.97, 23.44], [1.35, 5.7, 24.08], [0.0, 10.18, 0.0], [0.0, 7.59, 0.0], [1.35, 12.03, 1.31], [1.35, 9.3, 1.95], [1.35, 9.3, 23.44], [1.35, 12.03, 24.08], [2.7, 10.18, 0.0], [2.7, 7.59, 0.0], [4.06, 12.03, 1.31], [4.06, 9.3, 1.95], [4.06, 9.3, 23.44], [4.06, 12.03, 24.08], [-2.7, 7.3, 2.9], [-2.7, 11.06, 3.43], [-1.35, 9.06, 4.51], [-1.35, 6.47, 4.99], [-2.7, 10.79, 6.03], [-2.7, 8.18, 6.58], [-1.35, 12.52, 7.6], [-1.35, 9.94, 8.13], [-2.68, 7.9, 9.19], [-2.7, 11.68, 9.67], [-1.36, 9.69, 10.72], [-1.3, 6.95, 11.39], [-2.71, 8.83, 12.69], [-2.39, 11.38, 13.19], [-1.41, 7.09, 14.1], [-1.36, 9.65, 14.73], [-2.69, 11.68, 15.71], [-2.71, 7.93, 16.19], [-1.35, 9.93, 17.28], [-1.34, 12.52, 17.76], [-2.71, 8.2, 18.81], [-2.71, 10.8, 19.35], [-1.35, 6.48, 20.4], [-1.35, 9.07, 20.88], [-2.7, 11.06, 21.96], [-2.7, 7.31, 22.49], [0.0, 0.97, 2.9], [0.0, 4.72, 3.42], [1.35, 2.73, 4.51], [1.35, 0.14, 5.0], [-0.01, 4.46, 6.03], [-0.0, 1.85, 6.58], [1.35, 6.18, 7.61], [1.35, 3.58, 8.07], [-0.02, 1.56, 9.19], [0.0, 5.35, 9.67], [1.35, 3.14, 10.55], [1.36, 0.64, 11.35], [0.01, 2.5, 12.69], [-0.31, 5.05, 13.19], [1.35, 0.63, 14.0], [1.35, 3.38, 14.67], [-0.01, 5.35, 15.71], [0.01, 1.6, 16.19], [1.35, 3.61, 17.26], [1.35, 6.2, 17.79], [0.01, 1.87, 18.81], [0.0, 4.47, 19.35], [1.35, 0.15, 20.39], [1.35, 2.74, 20.88], [0.0, 4.73, 21.96], [0.0, 0.98, 22.49], [0.0, 7.31, 2.9], [0.0, 11.06, 3.43], [1.35, 9.07, 4.51], [1.35, 6.48, 4.99], [0.0, 10.79, 6.05], [0.01, 8.19, 6.58], [1.35, 12.5, 7.64], [1.35, 9.93, 8.14], [-0.03, 7.94, 9.2], [-0.03, 11.68, 9.76], [1.35, 9.77, 10.73], [1.35, 7.21, 11.21], [0.02, 8.84, 12.69], [0.04, 11.44, 12.6], [1.35, 6.99, 14.04], [1.35, 9.68, 14.68], [0.01, 11.69, 15.66], [0.02, 7.92, 16.19], [1.35, 9.93, 17.26], [1.35, 12.51, 17.76], [-0.0, 8.2, 18.81], [0.0, 10.8, 19.34], [1.35, 6.48, 20.4], [1.35, 9.07, 20.88], [0.0, 11.06, 21.96], [-0.0, 7.31, 22.49], [2.7, 7.31, 2.9], [2.7, 11.06, 3.43], [4.05, 9.06, 4.51], [4.06, 6.47, 4.99], [2.7, 10.79, 6.05], [2.7, 8.19, 6.58], [4.06, 12.52, 7.6], [4.06, 9.94, 8.13], [2.73, 7.94, 9.2], [2.74, 11.68, 9.75], [4.06, 9.68, 10.72], [4.01, 6.95, 11.39], [2.69, 8.84, 12.7], [2.67, 11.44, 12.61], [4.11, 7.09, 14.1], [4.06, 9.65, 14.73], [2.7, 11.69, 15.66], [2.69, 7.92, 16.19], [4.05, 9.93, 17.28], [4.05, 12.52, 17.76], [2.71, 8.2, 18.81], [2.7, 10.8, 19.34], [4.06, 6.48, 20.4], [4.06, 9.07, 20.88], [2.7, 11.06, 21.96], [2.7, 7.31, 22.49], [1.36, 4.98, 11.78]], "top_of_the_easiest_route_A": [[-2.7, 10.18, 0.0], [-2.7, 7.59, 0.0], [-1.35, 12.03, 1.31], [-1.35, 9.3, 1.95], [-1.35, 9.3, 23.44], [-1.35, 12.03, 24.08], [0.0, 3.85, 0.0], [0.0, 1.26, 0.0], [1.35, 5.7, 1.31], [1.35, 2.97, 1.95], [1.35, 2.97, 23.44], [1.35, 5.7, 24.08], [0.0, 10.18, 0.0], [0.0, 7.59, 0.0], [1.35, 12.03, 1.31], [1.35, 9.3, 1.95], [1.35, 9.3, 23.44], [1.35, 12.03, 24.08], [2.7, 10.18, 0.0], [2.7, 7.59, 0.0], [4.06, 12.03, 1.31], [4.06, 9.3, 1.95], [4.06, 9.3, 23.44], [4.06, 12.03, 24.08], [-2.71, 7.3, 2.89], [-2.7, 11.05, 3.42], [-1.35, 9.06, 4.5], [-1.35, 6.47, 4.97], [-2.7, 10.79, 6.02], [-2.71, 8.19, 6.56], [-1.35, 12.5, 7.64], [-1.35, 9.92, 8.12], [-2.7, 7.9, 9.19], [-2.72, 11.66, 9.74], [-1.36, 9.68, 10.72], [-1.37, 7.04, 11.3], [-2.7, 8.83, 12.7], [-2.77, 11.43, 12.7], [-1.41, 7.09, 14.12], [-1.35, 9.71, 14.68], [-2.7, 11.69, 15.67], [-2.7, 7.92, 16.21], [-1.35, 9.94, 17.27], [-1.35, 12.52, 17.76], [-2.7, 8.21, 18.83], [-2.7, 10.8, 19.36], [-1.35, 6.48, 20.42], [-1.35, 9.07, 20.89], [-2.7, 11.06, 21.97], [-2.71, 7.31, 22.49], [0.0, 0.97, 2.9], [0.0, 4.72, 3.42], [1.35, 2.73, 4.5], [1.35, 0.14, 4.99], [0.0, 4.46, 6.02], [0.0, 1.85, 6.58], [1.41, 6.19, 7.54], [1.37, 3.57, 8.08], [0.0, 1.57, 9.21], [0.0, 5.38, 9.38], [1.4, 3.25, 10.64], [1.38, 0.61, 11.38], [0.0, 2.51, 12.68], [0.01, 5.12, 13.58], [1.36, 0.64, 14.01], [1.36, 3.31, 14.72], [0.0, 5.36, 15.93], [0.0, 1.59, 16.18], [1.36, 3.59, 17.3], [1.4, 6.2, 17.82], [0.0, 1.87, 18.81], [0.0, 4.47, 19.37], [1.35, 0.15, 20.4], [1.35, 2.74, 20.88], [0.0, 4.73, 21.97], [0.0, 0.98, 22.49], [0.0, 7.31, 2.88], [0.0, 11.06, 3.42], [1.35, 9.06, 4.5], [1.35, 6.47, 4.97], [0.0, 10.78, 6.04], [0.0, 8.19, 6.57], [1.35, 12.5, 7.64], [1.36, 9.92, 8.12], [0.0, 7.94, 9.2], [0.0, 11.67, 9.76], [1.36, 9.68, 10.72], [1.38, 7.05, 11.3], [0.0, 8.83, 12.7], [0.0, 11.42, 12.7], [1.42, 7.1, 14.12], [1.36, 9.71, 14.68], [0.0, 11.7, 15.65], [0.0, 7.96, 16.21], [1.36, 9.94, 17.27], [1.35, 12.52, 17.76], [0.0, 8.2, 18.82], [0.0, 10.8, 19.35], [1.35, 6.48, 20.42], [1.35, 9.07, 20.89], [0.0, 11.06, 21.96], [0.0, 7.31, 22.5], [2.71, 7.3, 2.89], [2.7, 11.05, 3.42], [4.06, 9.06, 4.5], [4.06, 6.47, 4.99], [2.7, 10.79, 6.02], [2.71, 8.19, 6.56], [4.0, 12.52, 7.54], [4.05, 9.91, 8.09], [2.7, 7.9, 9.19], [2.72, 11.66, 9.74], [4.01, 9.59, 10.64], [4.04, 6.94, 11.38], [2.71, 8.83, 12.7], [2.78, 11.43, 12.71], [4.05, 6.97, 14.01], [4.06, 9.64, 14.72], [2.7, 11.69, 15.67], [2.71, 7.92, 16.21], [4.05, 9.93, 17.3], [4.01, 12.53, 17.83], [2.71, 8.21, 18.83], [2.7, 10.8, 19.36], [4.06, 6.48, 20.4], [4.06, 9.07, 20.88], [2.7, 11.06, 21.97], [2.71, 7.31, 22.49], [0.01, 4.96, 11.54]]}, "notes_on_the_results": {"doubts": ["For Ni as an interstitial, or on a site beside an interstitial Ru atom, at the boundary: its highest hop along [10-1-1] moves 5 atoms at once, by 7.3 Å in all, in a cell only 8.3 Å wide, so its barrier may depend on that width."]}, "run_times": ["search for forms and paths on the learned potential PET-MAD, 24 runs (95 to 129 atoms): 2 to 3,339 s each on 8 vCPUs (AMD EPYC, AMD EPYC 9755, Intel Xeon).", "search for forms and paths on the learned potential PET-MAD, 3 runs (127 to 129 atoms): 48 to 4,516 s each on 16 vCPUs (AMD EPYC, AMD EPYC 9755).", "force constants on the learned potential PET-MAD, from which DFT's optimiser starts, 25 runs (127 to 129 atoms): 34 to 140 s each on 8 vCPUs (AMD EPYC, AMD EPYC 9755, Intel Xeon).", "r²SCAN relaxations of forms, paths and saddles in the DFT code, 33 runs (127 to 129 atoms): 17 to 228 s each on one H100.", "r²SCAN single point, with a search for lower electronic states, in the DFT code, 27 runs (95 to 129 atoms): 26 to 51 s each on one H100.", "PBEsol stresses of the perfect crystal, for its lattice, in the DFT code (2 atoms): 13 s on 16 vCPUs (AMD EPYC).", "PBEsol single point, with a search for lower electronic states, in the DFT code, 13 runs (95 to 129 atoms): 17 to 32 s each on one H100.", "RPBE stresses of the perfect crystal, for its lattice, in the DFT code (2 atoms): 13 s on 16 vCPUs (AMD EPYC).", "RPBE single point, with a search for lower electronic states, in the DFT code, 13 runs (95 to 129 atoms): 17 to 52 s each on one H100.", "PBEsol single point, with a search for lower electronic states, in the DFT code (128 atoms): 284 s on 16 vCPUs (AMD EPYC).", "RPBE single point, with a search for lower electronic states, in the DFT code (128 atoms): 331 s on 16 vCPUs (AMD EPYC).", "r²SCAN relaxations of forms, paths and saddles in the DFT code, 12 runs (95 to 96 atoms): 422 to 2,016 s each on 8 vCPUs (AMD EPYC, AMD EPYC 9755, Intel Xeon, Intel Xeon 6975P-C).", "r²SCAN single point, with a search for lower electronic states, in the DFT code (96 atoms): 1,131 s on 8 vCPUs (AMD EPYC 9755).", "PBEsol single point, with a search for lower electronic states, in the DFT code (96 atoms): 238 s on 8 vCPUs (AMD EPYC).", "RPBE single point, with a search for lower electronic states, in the DFT code (96 atoms): 251 s on 8 vCPUs (AMD EPYC)."]}